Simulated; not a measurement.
{"formula": "Pb4Zr2Ta2O13", "space_group": "P1", "property": "Raman spectrum", "method": {"name": "harmonic modes at Γ, from force constants, Born charges and Raman tensors by perturbation theory in r²SCAN, with Placzek's formula for a powder's areas at 532 nm and 300 K, off resonance", "program": "The DFT code, with our own scripts for the modes, their symmetries and their areas", "known_error": "In our tests on 40 insulators, half of 110 measured Raman lines were met within 1.4%, and nine in ten within 7%; the line of largest area was the one that is measured strongest in 8 of 10 crystals (whose spectra we took from memory), and no efficiency was set against a measured one."}, "notes": ["Strongest means of largest area. Widths aren't calculated, and a narrow line may stand taller.", "Polar modes are given at their transverse frequencies, with only the Raman area that is scattered near those. Their longitudinal and oblique waves scatter at other frequencies, and are left out of the lines, the total and the shares.", "The vibrations are calculated without spin–orbit coupling, which can shift them with such heavy atoms.", "Stability away from Γ wasn't calculated.", "The remaining notes are on the crystal's structure and ground state.", "The gap in r²SCAN is typically 20 to 30% too narrow, by our tests.", "With spin–orbit coupling a gap in r²SCAN is usually too narrow, so it needn't be nearer the real one than the gap without."], "caution": "Some of these results are doubtful; see the notes after them.", "values": {"lines_allowed_by_symmetry": 60, "strongest_line_cm-1": 133, "strongest_line_percent_of_area": 15, "strongest_line_efficiency_1e-9_per_cm_per_sr": 390, "total_efficiency_1e-9_per_cm_per_sr": 2600, "lines": [{"frequency_cm-1": 9, "symmetry": "A", "area_percent_of_strongest": null, "kinetic_energy_and_motion": "Pb 71%, O 18%"}, {"frequency_cm-1": 50, "symmetry": "A", "area_percent_of_strongest": 30, "kinetic_energy_and_motion": "Pb 68%"}, {"frequency_cm-1": 65, "symmetry": "A", "area_percent_of_strongest": 31, "kinetic_energy_and_motion": "Pb 73%, Ta 20%"}, {"frequency_cm-1": 67, "symmetry": "A", "area_percent_of_strongest": 50, "kinetic_energy_and_motion": "Pb 80%, Ta 18%"}, {"frequency_cm-1": 133, "symmetry": "A", "area_percent_of_strongest": 100, "kinetic_energy_and_motion": "Pb 98%"}, {"frequency_cm-1": 155, "symmetry": "A", "area_percent_of_strongest": 44, "kinetic_energy_and_motion": "O 73%, Ta 18%"}, {"frequency_cm-1": 179, "symmetry": "A", "area_percent_of_strongest": 25, "kinetic_energy_and_motion": "O 88%"}, {"frequency_cm-1": 268, "symmetry": "A", "area_percent_of_strongest": 20, "kinetic_energy_and_motion": "O 95%"}, {"frequency_cm-1": 350, "symmetry": "A", "area_percent_of_strongest": 26, "kinetic_energy_and_motion": "O 98%"}, {"frequency_cm-1": 861, "symmetry": "A", "area_percent_of_strongest": 2, "kinetic_energy_and_motion": "O 100%; stretches Ta–O"}], "other_lines_cm-1": [19, 31, 62, 62, 74, 81, 88, 100, 100, 108, 125, 128, 153, 164, 190, 205, 213, 227, 246, 261, 265, 267, 274, 283], "optical_modes_by_where_symmetry_allows_them": {"Raman and infrared": "60A"}, "mean_electronic_permittivity": 5.48}, "structure": {"cell": {"a": 7.605, "b": 7.61, "c": 7.609, "alpha": 90.02, "beta": 119.96, "gamma": 119.99}, "sites": [["Pb", "1a", 0, 0, 0], ["Pb", "1a", -0.0403, 0.48, 0.0283], ["Pb", "1a", 0.4498, 0.5188, -0.0183], ["Pb", "1a", 0.502, 0.5006, 0.5016], ["Zr", "1a", -0.0349, 0.4975, 0.5009], ["Zr", "1a", 0.4647, 0.9978, 0.0011], ["Ta", "1a", -0.0302, 1.0023, 0.4966], ["Ta", "1a", 0.4717, 0.9953, 0.5045], ["O", "1a", 0.0964, 0.3035, 0.5743], ["O", "1a", 0.1915, 0.0538, 0.8155], ["O", "1a", 0.2107, 0.0564, 0.4413], ["O", "1a", 0.2268, 0.3699, 0.1323], ["O", "1a", 0.218, 0.6873, 0.424], ["O", "1a", 0.2295, 0.6672, 0.8309], ["O", "1a", 0.3264, 0.9451, 0.1889], ["O", "1a", 0.6009, 0.0706, 0.8088], ["O", "1a", 0.6888, 0.3074, 0.5497], ["O", "1a", 0.7112, 0.9386, 0.5596], ["O", "1a", 0.7164, 0.9237, 0.195], ["O", "1a", 0.7357, 0.32, 0.1783], ["O", "1a", 0.8217, 0.6832, 0.4454]], "relaxed_in": "r²SCAN", "starting_structure": "a guess, made by putting other elements into another crystal's structure, and relaxing or resizing it with learned potentials"}, "ground_state": {"method": "r²SCAN", "program": "dft", "energy_above_hull_meV_per_atom": 0, "magnetic_order": "none"}, "notes_on_the_results": {"notes": ["Of the 60 lines, 10 are described in full, and 26 of the highest aren't listed at all. What is described has about 49% of the area, and takes in the 8 strongest above 50 cm⁻¹.", "Its lines under 50 cm⁻¹ aren't counted among the strongest, in the shares or in the efficiencies. They lie close to the laser's own line, and their areas go nearly as the inverse square of an unsure frequency. As calculated, and in percent of the strongest line above 50 cm⁻¹, those areas are 268 at 9, 27 at 19 and 41 at 31 cm⁻¹.", "With a least direct gap of only 2.63 eV in r²SCAN, the Raman strengths are rough, and in our test a gap of 1.2 eV gave ZnO the wrong strongest line. They grow fast as a gap narrows, so any error in the gap shows in them, and a laser of 2.33 eV that is near the real gap, or above it, gives other strengths, by resonance.", "The lowest frequency is too near zero to tell whether the crystal would distort, since for such a vibration a real one under 20 cm⁻¹ can't be told from an imaginary one.", "The polar mode at 9 cm⁻¹ is so soft that a small error in the forces would move it far.", "The remaining notes are on the crystal's structure and ground state.", "The crystal's relaxation moved far from the starting structure.", "The crystal's structure is within 0.1 Å of space group Cm."]}, "run_times": {"this_property": ["r²SCAN DFPT Γ-point phonons, permittivity and Born charges with their ground state (21 atoms, 48 k-points, 288-point k-mesh for the field's response in a reduced basis): 44 min on 16 vCPUs (AMD EPYC).", "r²SCAN DFPT Raman tensors and χ⁽²⁾ with their ground state (21 atoms, 3×3×3 k-mesh, 6×6×6 k-mesh for the field's response in a reduced basis): 2.3 h on 16 vCPUs (AMD EPYC).", "Together these used 49 vCPU-hours."]}}